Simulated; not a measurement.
{"reaction": "Nb(OH)3F2 + H2O → Nb(OH)4F + HF", "what": "Protolysis in the gas: the OH of H2O takes the place of F on Nb, and that leaves with its H.", "about": "One reaction of two uncharged molecules in the gas. The first is a precursor for atomic layer or chemical vapour deposition, a fragment of one or the product of its earlier exchanges, and the other a co-reactant, etchant, by-product or radical that it may meet. Such reactions run where doses overlap, and are only analogues of those on a surface. The reaction was listed by rule, so the same pair may react faster in another way, and its molecules may never have been made. Each is taken as a monomer, though some, such as BH3 and many of Al's, dimerise. Formulas show which atoms are joined, and no multiple bonds.", "method": {"program": "PySCF 2.15.1, in Gaussian basis sets with density fitting. Elements beyond Kr have scalar-relativistic core potentials, and lighter ones no relativity.", "search": "The learned potential OrbMol-v2 searched each molecule's shapes, conformers and spins. It sought the path from random guesses with the bonds half made, and by drawing the free molecules together, and followed each saddle down on both sides. Isomers of one complex are taken to interconvert freely.", "structures": "The lowest few forms of each molecule and the lowest path's saddles were relaxed in ωB97X-D3(BJ), in def2-TZVP with def2-SVP on C and H. So were that path's intermediates, and the reactants' complex and the deepest one where the potential binds them by over 34 kJ/mol, in one whole spin. That functional also gave the harmonic vibrations (by finite differences), the dipoles, the Mayer bond orders and the Hirshfeld charges, whose free atoms are spherical, spin-restricted Hartree–Fock ones.", "energies": "Single points on those structures in def2-TZVPD, with no counterpoise correction. ωB97M-V is the main method, and each molecule has the spin that is lowest in it. Open shells are unrestricted, and so is a singlet saddle, pair's complex or molecule with a partly filled d shell, where ωB97X-D3(BJ) finds that lower. Those states were tested for stability only in that functional, from which the others start. The d⁰ molecules of Cr, Ru and Os were tested too, unless a doubt says otherwise, but are taken as open shells only where all four functionals prefer that by 8 kJ/mol or more, since exact exchange favours it. Other singlet molecules are restricted and untested. r²SCAN has no exact exchange, and usually puts barriers too low. Spin–orbit coupling is left out, but for the levels of free O, OH and halogen atoms, which are from separate first-order PBE0 runs in our DFT code.", "CCSD(T)": "On restricted Hartree–Fock orbitals with a frozen core, in def2-TZVPP, plus MP2's change on going to def2-QZVPP. It isn't extrapolated to a complete basis. Transition metals' outer s and p shells, and the d shells of Ga to Br and In to I, are correlated in these valence bases with no counterpoise correction, which overbinds their saddles and complexes (by up to 26 kJ/mol, or 39%, in a few tests in MP2).", "thermal_terms": "Ideal gases at 1 bar, of rigid rotors with unscaled harmonic vibrations, each in one conformer. The entropy of modes under about 100 cm⁻¹ is damped by Grimme's formula. All the methods share these terms.", "rates": "Transition-state theory from the free reactants over each saddle, with Eckart's tunnelling. That is in series with their meeting, as hard spheres 5 Å across, and with the products' parting, by detailed balance with such a meeting (or for a single product, with its falling apart at kT/h). They're forward rates, in the limit of high pressure, with any complex in a steady state. An error of 10 kJ/mol changes one eightfold at 300 °C. The shared entropies' error can be tenfold too, and isn't in the spread."}, "known_errors": ["Against measurements on small molecules, ωB97M-V missed three of our five marks. Its reaction enthalpies are off by 7 kJ/mol on average (8%) in 27 cases with no transition metal, which passed, and by 20 (24%) in 14 with one, which missed. Its 16 rates of abstraction are off threefold on average, which passed. Its 12 other rates are off twentyfold, and their changes between like cases by 106%, which missed. The worst are its only two of transition metals: Ti(NMe2)4 with NH3 is ten million times too slow, for no known reason, and Fe(CO)4 with H2, which changes spin, 20,000 times too fast. Its 20 activation energies are off by 7 kJ/mol (42%), which missed. In that order CCSD(T), which lacks that Ti case, is off by 6%, 16%, elevenfold, eightfold and 21%. Four more cases have no calculated rate. Nearly all the rates are of silanes and germanes, and none is of Mo, W, Ru, Rh or Ir, nor of an exchange between centres, a silylation, an addition to an oxo or a transfer of O.", "In 47 random cases with a rate, most of them small, a separate search from other random starts gave one over ten times higher in 1 (2%), by 300,000 times, and over ten times lower in 2.", "DFT refines only the potential's lowest saddle for a stage, unless that fails. "], "molecules": {"Nb(OH)3F2": {"spin": "singlet", "reacting_bonds": ["Nb–F 1.92 Å, order 0.82"], "charges_e": ["Nb +1.06"], "dipole_D": 2.06, "symmetry_number": 1}, "H2O": {"spin": "singlet", "reacting_bonds": ["H–O 0.96 Å, order 1.00"], "dipole_D": 2.05, "symmetry_number": 2}, "Nb(OH)4F": {"spin": "singlet", "reacting_bonds": ["Nb–O 1.90 Å, order 1.01"], "charges_e": ["Nb +1.04"], "dipole_D": 0.13, "symmetry_number": 3}, "HF": {"spin": "singlet", "reacting_bonds": ["H–F 0.93 Å, order 0.97"], "dipole_D": 1.9, "symmetry_number": 1}}, "reaction_enthalpy_at_298_K_kJ_mol": {"ωB97M-V": 36.7, "PW6B95-D3(BJ)": 36.6, "PBE0-D3(BJ)": 36.1, "r²SCAN-D4": 40.5, "CCSD(T)": 32.3, "range": "8.2 kJ/mol, 23% of their mean size", "signs": "agree"}, "of_which_zero_point_kJ_mol": -2.9, "reaction_entropy_at_298_K_J_mol_K": -16.4, "ωB97M-V_reaction_free_energy_at_1_bar_kJ_mol": {"100 °C": 42.8, "200 °C": 44.1, "300 °C": 45.3, "400 °C": 46.3}, "paths": [{"whole_spin": "singlet", "tries": 76, "path": "The lowest found. A lower one may exist.", "stages": [{"no_barrier": "On the potential the free products can fall together into the reactants' complex with no barrier. ωB97X-D3(BJ) single points at 20 places on that approach, from +1 to -103 kJ/mol over those molecules in their lowest spins, show none over 4 kJ/mol, though one between two of them wouldn't show, and that functional and basis tend to bind more than ωB97M-V does."}], "lowest_complexes_found": [{"what": "the reactants' complex", "enthalpy_over_the_free_reactants_at_298_K_kJ_mol": {"ωB97M-V": -52.1, "PW6B95-D3(BJ)": -47.7, "PBE0-D3(BJ)": -46.7, "r²SCAN-D4": -54.0, "range": "7.3 kJ/mol, 15% of their mean size", "signs": "agree"}, "entropy_at_298_K_J_mol_K": -132.8, "parting": ["Nb–F 1.93 Å, order 0.79", "H–O 0.97 Å, order 0.95"], "forming": ["Nb–O 2.38 Å, order 0.34", "H–F 2.20 Å, order 0.00"], "charge_on_the_first_reactants_atoms_e": -0.17}]}], "rates": {"no_saddle": "The methods enter only by the reaction's free energy, so their agreement says nothing of the rate's error.", "°C": [100, 200, 300, 400], "log10_rate_constant_cm3_per_molecule_and_s": {"ωB97M-V": [-15.3, -14.1, -13.3, -12.7], "PW6B95-D3(BJ)": [-15.3, -14.1, -13.3, -12.7], "PBE0-D3(BJ)": [-15.2, -14.0, -13.3, -12.7], "r²SCAN-D4": [-15.8, -14.5, -13.7, -13.0], "CCSD(T)": [-14.7, -13.6, -12.9, -12.4], "range": [1.1, 0.9, 0.8, 0.6]}, "ωB97M-V_log10_chance_per_collision": [-6.0, -4.9, -4.1, -3.6], "ωB97M-V_limited_at_300_°C_by": "the products' parting, so this is only a ceiling, and the need to line up can make the real rate far lower"}, "run_times": ["search over shapes, conformers and spins, with the learned potential OrbMol-v2, 4 runs (2 to 10 atoms): 12 to 65 s each on 4 vCPUs (AMD EPYC, Intel Xeon).", "ωB97X-D3(BJ) relaxations and vibrations, and single points in four functionals, in PySCF, 2 runs (9 to 10 atoms): 660 to 698 s each on 8 vCPUs (AMD EPYC).", "ωB97X-D3(BJ) relaxations and vibrations, and single points in four functionals, in PySCF, 2 runs (2 to 3 atoms): 10 to 18 s each on 4 vCPUs (AMD EPYC).", "search for a reaction's path, with the learned potential OrbMol-v2 (12 atoms): 351 s on 16 vCPUs (AMD EPYC).", "ωB97X-D3(BJ) single points along a path, in PySCF (12 atoms): 198 s on 8 vCPUs (AMD EPYC).", "ωB97X-D3(BJ) relaxation of a complex, its vibrations, and single points in four functionals, in PySCF (12 atoms): 618 s on 8 vCPUs (AMD EPYC).", "CCSD(T) in a triple-zeta basis, and MP2 in that and a quadruple-zeta one, in PySCF, 2 runs (9 to 10 atoms): 673 to 884 s each on 16 vCPUs (AMD EPYC).", "CCSD(T) in a triple-zeta basis, and MP2 in that and a quadruple-zeta one, in PySCF, 2 runs (2 to 3 atoms): 4 to 5 s each on 4 vCPUs (AMD EPYC)."]}